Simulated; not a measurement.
{"property": "segregation of a dopant, solute or vacancy to a planar fault", "host": "SiC", "host_structure": "zinc-blende", "fault": "intrinsic stacking fault on (1 1 1)", "guest": "Sn on a site of Si, neutral", "series": ["Guests on sites of Si at the intrinsic stacking fault on (1 1 1) in zinc-blende SiC"], "definition": "A segregation energy is that of the cell with the guest at a site, less that with it at the reference, 12.9 Å from the fault's middle. A negative one means that the fault binds the guest. The record is for this charge alone, which needn't be the stable one.", "method": "r²SCAN in VASP 6.6.1, with plane waves and PAW, in a fixed periodic cell of 264 sites, in which the faults lie 28 Å apart and the guest 10.7 Å from its images. The learned potential PET-MAD, which knows no charge, relaxed 24 starts, with the guest or its neighbours pushed off each site. r²SCAN relaxed every atom, from each ideal site, shaken and without symmetry. It took the PAW files C, Si and Sn_d, and our own optimiser moved the atoms. Any Bader charges are critic2's, on VASP's grid, and any moments are within the PAW spheres. The plane waves had a cutoff of 500 eV, with Gaussian smearing of 0.01 eV, and energies are taken to zero width. The k-mesh was 2×2×1, shifted off Γ. Each final structure was run with and without spin, unless it had closed shells and a gap of over 0.4 eV, and the lower state kept. HSE06 and PBEsol repeated the main sites as single points on r²SCAN's structures, at 500 and 500 eV. The structures were scaled by 1.001 for PBEsol, which brings the pure host to that functional's own volume. HSE06 began from r²SCAN's spin, at the one k-point (¼, ¼, ¼) and with a coarser grid for the orbitals, and its energies add r²SCAN's change from those to its own mesh and grid. There is no spin–orbit coupling, and no vibration or temperature. Neighbours are listed out to 2.30 Å, or to 1.22 times the nearest one's distance if that is more. The clean fault's and the perfect crystal's values are from smaller cells, with their own meshes and cutoffs.", "known_errors": "No segregation energy has been checked against a measurement. Wider or longer cells moved ten guests' energies by 0.003 eV (3%) on average, and at most by 0.019. A search with about three times the starts, and harder shakes, changed one of 32 cases drawn at random by over 0.01 eV: an interstitial H, by 0.08. None of those guests had a lone pair. Any checks and tests that are quoted were made in another program, our DFT code, on like cells. On 33 cases in semiconductors, the two programs' segregation energies differed on average by 0.005 eV (2%) in r²SCAN and 0.004 (2%) in HSE06, and at most by 0.04 of 1.5 eV.", "segregation_energy_on_the_site_nearest_the_fault's_middle_eV": {"r2SCAN": -0.05, "HSE06": -0.044, "PBEsol": -0.035}, "agreement": "The methods agree on the sign. They span 0.015, or 35% of their mean size.", "sites": [{"height_ang": 0.32, "segregation_energy_eV": {"r2SCAN": -0.05, "HSE06": -0.044, "PBEsol": -0.035}, "r2SCAN": {"without_the_guest": {"stacking": "hexagonal", "neighbours_ang": "3 C at 1.886, 1 C at 1.891"}, "neighbours_ang": "4 C at 2.090", "move_off_the_site_ang": 0.01, "bader_charge_e": 1.6, "gap_on_a_mesh_that_misses_the_band_edges_eV": 2.15}}, {"height_ang": -2.21, "segregation_energy_eV": {"r2SCAN": -0.041, "HSE06": -0.04, "PBEsol": -0.038}, "r2SCAN": {"without_the_guest": {"stacking": "hexagonal", "neighbours_ang": "4 C at 1.888"}, "neighbours_ang": "4 C at 2.090", "move_off_the_site_ang": 0.0, "bader_charge_e": 1.5, "gap_on_a_mesh_that_misses_the_band_edges_eV": 2.17}}, {"height_ang": 2.83, "segregation_energy_eV": {"r2SCAN": 0.001}, "r2SCAN": {"without_the_guest": {"stacking": "cubic", "neighbours_ang": "4 C at 1.885"}, "neighbours_ang": "4 C at 2.089", "move_off_the_site_ang": 0.01, "bader_charge_e": 1.6, "gap_on_a_mesh_that_misses_the_band_edges_eV": 2.14}}, {"height_ang": -4.73, "segregation_energy_eV": {"r2SCAN": 0.004}, "r2SCAN": {"without_the_guest": {"stacking": "cubic", "neighbours_ang": "4 C at 1.885"}, "neighbours_ang": "4 C at 2.088", "move_off_the_site_ang": 0.0, "bader_charge_e": 1.5, "gap_on_a_mesh_that_misses_the_band_edges_eV": 2.18}}, {"height_ang": -12.27, "segregation_energy_eV": {"r2SCAN": 0.0}, "r2SCAN": {"without_the_guest": {"stacking": "cubic", "neighbours_ang": "4 C at 1.885"}, "neighbours_ang": "3 C at 2.087, 1 C at 2.092", "move_off_the_site_ang": 0.0, "bader_charge_e": 1.5, "gap_on_a_mesh_that_misses_the_band_edges_eV": 2.18}}, {"height_ang": 12.89, "role": "the reference", "stands_at_eV": 0.0, "r2SCAN": {"without_the_guest": {"stacking": "cubic", "neighbours_ang": "4 C at 1.885"}, "neighbours_ang": "3 C at 2.087, 1 C at 2.092", "move_off_the_site_ang": 0.0, "bader_charge_e": 1.5, "gap_on_a_mesh_that_misses_the_band_edges_eV": 2.18}}], "change_in_the_fault's_energy_for_each_percent_of_those_sites_mJ_per_m2": {"about": "It's an estimate for dilute guests spread at random, with no segregation. One part sums the energies on the 4 atomic planes of Si nearest the fault, and is uncertain by about 0.4, from the reference alone. The other is from the fault's own stress, as each per cent changes the lattice by +0.156%, taken as alike along all axes.", "r2SCAN": 0.1, "its_parts": {"from_the_sites": -1.7, "from_the_lattice": 1.8}}, "relaxation_volume_at_the_reference_from_the_cell's_pressure_r2SCAN_ang3": 9.7, "clean_fault_r2SCAN": {"energy_mJ_per_m2": 17.3, "expansion_along_the_normal_ang": 0.017, "volume_for_each_site_ang3": 10.32}, "perfect_crystal_r2SCAN": {"space_group": "F-43m (216)", "unstrained_cell_to_which_the_indices_refer": {"a_ang": 4.354, "b_ang": 4.354, "c_ang": 4.354, "alpha": 90.0, "beta": 90.0, "gamma": 90.0}, "bulk_modulus_at_fixed_shape_and_sites_GPa": 228, "unstrained_gap_on_its_own_denser_mesh_eV": 1.73}, "structures_r2SCAN": {"about": "The atoms are those nearest the guest, in Å from it, with z along the fault's normal.", "cell_ang": [[9.236, -5.333, 0.0], [0.0, 10.665, 0.0], [0.0, 0.0, 27.668]], "at_a_height_of_0.32_ang": ["Sn 0.000 0.000 0.000", "C -1.703 -0.983 -0.710", "C 0.000 1.966 -0.710", "C 1.703 -0.983 -0.710", "C 0.000 0.000 2.091", "Si 1.549 2.711 -0.018", "Si 3.122 -0.015 -0.018", "Si -1.573 -2.697 -0.018", "Si -3.122 -0.015 -0.018", "Si -1.548 2.711 -0.018", "Si 1.574 -2.697 -0.018", "Si 0.001 1.797 2.561", "Si -1.556 -0.899 2.561", "Si 1.557 -0.899 2.561", "Si -1.570 -0.907 -2.566", "Si 0.000 1.813 -2.566", "Si 1.571 -0.907 -2.566", "C 0.000 0.000 -3.147"], "at_the_reference": ["Sn 0.000 0.000 0.000", "C 1.704 0.983 -0.699", "C 0.000 -1.967 -0.699", "C -1.703 0.983 -0.699", "C 0.001 0.000 2.092", "Si 1.572 2.699 -0.007", "Si 3.123 0.011 -0.007", "Si -1.551 -2.710 -0.007", "Si 1.552 -2.710 -0.007", "Si -3.123 0.011 -0.007", "Si -1.571 2.699 -0.007", "Si -1.555 -0.898 2.563", "Si 1.556 -0.898 2.563", "Si 0.001 1.796 2.563", "Si 1.571 0.907 -2.552", "Si 0.000 -1.814 -2.552", "Si -1.570 0.907 -2.553"]}, "run_times": ["r²SCAN relaxation of the perfect crystal, in VASP (2 atoms): 102 s on 16 vCPUs (AMD EPYC).", "r²SCAN relaxation of a fault, with single points of it and of the perfect crystal, in VASP (22 atoms): 481 s on 32 vCPUs (AMD EPYC).", "a search of a guest's sites and forms on the learned potential PET-MAD (264 atoms): 230 s on 16 vCPUs (AMD EPYC).", "r²SCAN runs of the wide cell without a guest, in VASP, 2 runs (264 atoms): 839 to 3,918 s each on 32 vCPUs (AMD EPYC, Intel Xeon).", "r²SCAN relaxation and single point of a guest at one site, in VASP, 6 runs (264 atoms): 3,227 to 6,607 s each on 32 vCPUs (AMD EPYC, Intel Xeon).", "HSE06 single points on r²SCAN's structures, in VASP, 3 runs (264 atoms): 2,081 to 2,781 s each on 32 vCPUs (AMD EPYC).", "PBEsol search for the perfect crystal's volume, in VASP (2 atoms): 15 s on 16 vCPUs (AMD EPYC).", "PBEsol single points on r²SCAN's structures, in VASP, 3 runs (264 atoms): 348 to 375 s each on 32 vCPUs (AMD EPYC, Intel Xeon)."]}